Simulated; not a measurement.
{"formula": "Y3O2F5", "space_group": "Pnma", "property": "infrared spectrum", "method": {"name": "r²SCAN, from the harmonic vibrations at Γ and the Born charges", "program": "dft", "known_error": "In our tests of r²SCAN on 200 measured infrared and Raman lines of 41 crystals, half of the frequencies were within 1.6% and nine in ten within 7%, soft ones worst, but no intensity was compared with a measurement."}, "notes": ["By symmetry, the optical modes are 16Ag + 14B1g + 16B2g + 14B3g, seen in Raman spectra alone; 15B1u + 13B2u + 15B3u, seen in infrared spectra alone; and 14Au, seen in neither.", "Only a few kinds of bond are examined in naming a mode's motion, so it may also stretch others.", "The lines are at their harmonic, transverse frequencies. Stability away from Γ wasn't calculated. Intensities are areas, averaged over directions and for a mole of the formula as it's written. A relative one has the largest as 100, and is null where symmetry forbids the line. Brackets give the direction of the field that is absorbed. Only the main shares of the kinetic energy are given.", "The remaining notes are on the crystal's structure and ground state.", "The gap of a halide in r²SCAN is typically 25 to 35% too narrow, by our tests."], "values": {"infrared_active_lines": 43, "strongest_line_cm-1": 350, "its_intensity_km_per_mol": 628, "total_intensity_km_per_mol": 4641, "highest_polar_longitudinal_frequency_cm-1": 626, "lines": [{"frequency_cm-1": 48, "symmetry": "Au", "relative_intensity": null, "raman_active": false, "kinetic_energy": "Y 63%, F 35%"}, {"frequency_cm-1": 51, "symmetry": "Ag", "relative_intensity": null, "raman_active": true, "kinetic_energy": "Y 72%, F 18%"}, {"frequency_cm-1": 60, "symmetry": "B2g", "relative_intensity": null, "raman_active": true, "kinetic_energy": "Y 71%, F 19%"}, {"frequency_cm-1": 68, "symmetry": "B2u (∥ b)", "relative_intensity": 17, "raman_active": false, "kinetic_energy": "F 71%, Y 26%"}, {"frequency_cm-1": 82, "symmetry": "B3g", "relative_intensity": null, "raman_active": true, "kinetic_energy": "Y 65%, F 35%"}, {"frequency_cm-1": 83, "symmetry": "B2u (∥ b)", "relative_intensity": 4, "raman_active": false, "kinetic_energy": "F 51%, Y 47%"}, {"frequency_cm-1": 84, "symmetry": "B1g", "relative_intensity": null, "raman_active": true, "kinetic_energy": "F 58%, Y 39%"}, {"frequency_cm-1": 99, "symmetry": "B1g", "relative_intensity": null, "raman_active": true, "kinetic_energy": "F 50%, Y 46%"}, {"frequency_cm-1": 109, "symmetry": "B3u (∥ a)", "relative_intensity": 0, "raman_active": false, "kinetic_energy": "F 58%, Y 41%"}, {"frequency_cm-1": 114, "symmetry": "Ag", "relative_intensity": null, "raman_active": true, "kinetic_energy": "F 88%"}, {"frequency_cm-1": 117, "symmetry": "Au", "relative_intensity": null, "raman_active": false, "kinetic_energy": "F 48%, Y 44%"}, {"frequency_cm-1": 118, "symmetry": "B3g", "relative_intensity": null, "raman_active": true, "kinetic_energy": "Y 46%, F 44%"}, {"frequency_cm-1": 124, "symmetry": "B1u (∥ c)", "relative_intensity": 0, "raman_active": false, "kinetic_energy": "Y 67%, F 31%"}, {"frequency_cm-1": 131, "symmetry": "B2g", "relative_intensity": null, "raman_active": true, "kinetic_energy": "Y 79%, F 20%"}, {"frequency_cm-1": 131, "symmetry": "B3u (∥ a)", "relative_intensity": 2, "raman_active": false, "kinetic_energy": "F 53%, Y 44%"}, {"frequency_cm-1": 138, "symmetry": "B1g", "relative_intensity": null, "raman_active": true, "kinetic_energy": "F 68%, Y 28%"}, {"frequency_cm-1": 150, "symmetry": "B2u (∥ b)", "relative_intensity": 2, "raman_active": false, "kinetic_energy": "F 62%, Y 35%"}, {"frequency_cm-1": 154, "symmetry": "B2g", "relative_intensity": null, "raman_active": true, "kinetic_energy": "F 59%, Y 41%"}, {"frequency_cm-1": 154, "symmetry": "B1g", "relative_intensity": null, "raman_active": true, "kinetic_energy": "Y 60%, F 30%"}, {"frequency_cm-1": 158, "symmetry": "B3u (∥ a)", "relative_intensity": 3, "raman_active": false, "kinetic_energy": "Y 63%, F 35%"}, {"frequency_cm-1": 161, "symmetry": "Ag", "relative_intensity": null, "raman_active": true, "kinetic_energy": "Y 74%, F 25%"}, {"frequency_cm-1": 166, "symmetry": "B1u (∥ c)", "relative_intensity": 0, "raman_active": false, "kinetic_energy": "F 57%, Y 42%"}, {"frequency_cm-1": 170, "symmetry": "B1u (∥ c)", "relative_intensity": 3, "raman_active": false, "kinetic_energy": "F 60%, Y 39%"}, {"frequency_cm-1": 170, "symmetry": "Au", "relative_intensity": null, "raman_active": false, "kinetic_energy": "F 71%, Y 26%"}, {"frequency_cm-1": 174, "symmetry": "Ag", "relative_intensity": null, "raman_active": true, "kinetic_energy": "Y 65%, F 35%"}, {"frequency_cm-1": 180, "symmetry": "B3g", "relative_intensity": null, "raman_active": true, "kinetic_energy": "Y 93%"}, {"frequency_cm-1": 180, "symmetry": "B3u (∥ a)", "relative_intensity": 11, "raman_active": false, "kinetic_energy": "Y 62%, F 38%"}, {"frequency_cm-1": 180, "symmetry": "Au", "relative_intensity": null, "raman_active": false, "kinetic_energy": "Y 84%, F 15%"}, {"frequency_cm-1": 185, "symmetry": "B2g", "relative_intensity": null, "raman_active": true, "kinetic_energy": "Y 71%, F 28%"}, {"frequency_cm-1": 188, "symmetry": "Ag", "relative_intensity": null, "raman_active": true, "kinetic_energy": "Y 57%, F 43%"}, {"frequency_cm-1": 188, "symmetry": "B1u (∥ c)", "relative_intensity": 0, "raman_active": false, "kinetic_energy": "Y 80%, F 19%"}, {"frequency_cm-1": 190, "symmetry": "B3g", "relative_intensity": null, "raman_active": true, "kinetic_energy": "Y 55%, F 43%"}, {"frequency_cm-1": 194, "symmetry": "Au", "relative_intensity": null, "raman_active": false, "kinetic_energy": "Y 56%, F 43%"}, {"frequency_cm-1": 201, "symmetry": "Ag", "relative_intensity": null, "raman_active": true, "kinetic_energy": "F 57%, Y 41%"}, {"frequency_cm-1": 206, "symmetry": "B1g", "relative_intensity": null, "raman_active": true, "kinetic_energy": "Y 53%, F 41%"}, {"frequency_cm-1": 210, "symmetry": "B3u (∥ a)", "relative_intensity": 21, "raman_active": false, "kinetic_energy": "Y 56%, F 43%"}, {"frequency_cm-1": 211, "symmetry": "B1u (∥ c)", "relative_intensity": 4, "raman_active": false, "kinetic_energy": "F 50%, Y 49%"}, {"frequency_cm-1": 214, "symmetry": "B2u (∥ b)", "relative_intensity": 24, "raman_active": false, "kinetic_energy": "F 90%", "motion": "stretches Y–F"}, {"frequency_cm-1": 219, "symmetry": "B3g", "relative_intensity": null, "raman_active": true, "kinetic_energy": "F 81%, Y 16%"}, {"frequency_cm-1": 219, "symmetry": "B2g", "relative_intensity": null, "raman_active": true, "kinetic_energy": "Y 68%, F 31%"}, {"frequency_cm-1": 223, "symmetry": "B3u (∥ a)", "relative_intensity": 4, "raman_active": false, "kinetic_energy": "F 85%"}, {"frequency_cm-1": 223, "symmetry": "B2u (∥ b)", "relative_intensity": 9, "raman_active": false, "kinetic_energy": "F 51%, Y 48%", "motion": "stretches Y–F"}, {"frequency_cm-1": 227, "symmetry": "B1g", "relative_intensity": null, "raman_active": true, "kinetic_energy": "F 68%, Y 30%"}, {"frequency_cm-1": 228, "symmetry": "B2g", "relative_intensity": null, "raman_active": true, "kinetic_energy": "F 73%, Y 27%"}, {"frequency_cm-1": 233, "symmetry": "Ag", "relative_intensity": null, "raman_active": true, "kinetic_energy": "F 62%, Y 35%"}, {"frequency_cm-1": 235, "symmetry": "B3g", "relative_intensity": null, "raman_active": true, "kinetic_energy": "F 65%, Y 33%", "motion": "stretches Y–F"}, {"frequency_cm-1": 237, "symmetry": "Au", "relative_intensity": null, "raman_active": false, "kinetic_energy": "F 75%, Y 23%"}, {"frequency_cm-1": 244, "symmetry": "B3u (∥ a)", "relative_intensity": 2, "raman_active": false, "kinetic_energy": "F 89%", "motion": "stretches Y–F"}, {"frequency_cm-1": 247, "symmetry": "B1u (∥ c)", "relative_intensity": 80, "raman_active": false, "kinetic_energy": "F 73%, Y 23%"}, {"frequency_cm-1": 247, "symmetry": "B2g", "relative_intensity": null, "raman_active": true, "kinetic_energy": "F 79%, Y 15%"}, {"frequency_cm-1": 248, "symmetry": "Au", "relative_intensity": null, "raman_active": false, "kinetic_energy": "Y 57%, F 41%"}, {"frequency_cm-1": 251, "symmetry": "Ag", "relative_intensity": null, "raman_active": true, "kinetic_energy": "F 64%, Y 31%", "motion": "stretches Y–F"}, {"frequency_cm-1": 255, "symmetry": "B2u (∥ b)", "relative_intensity": 4, "raman_active": false, "kinetic_energy": "F 76%, Y 22%", "motion": "stretches Y–F"}, {"frequency_cm-1": 261, "symmetry": "B3g", "relative_intensity": null, "raman_active": true, "kinetic_energy": "F 73%, Y 22%"}, {"frequency_cm-1": 263, "symmetry": "B2g", "relative_intensity": null, "raman_active": true, "kinetic_energy": "F 82%, Y 18%", "motion": "stretches Y–F"}, {"frequency_cm-1": 265, "symmetry": "B1u (∥ c)", "relative_intensity": 1, "raman_active": false, "kinetic_energy": "F 81%, Y 18%", "motion": "stretches Y–F"}, {"frequency_cm-1": 275, "symmetry": "B2u (∥ b)", "relative_intensity": 2, "raman_active": false, "kinetic_energy": "Y 90%"}, {"frequency_cm-1": 275, "symmetry": "B1g", "relative_intensity": null, "raman_active": true, "kinetic_energy": "Y 76%, F 23%"}, {"frequency_cm-1": 280, "symmetry": "Ag", "relative_intensity": null, "raman_active": true, "kinetic_energy": "Y 65%, F 35%"}, {"frequency_cm-1": 281, "symmetry": "B3g", "relative_intensity": null, "raman_active": true, "kinetic_energy": "F 54%, Y 42%", "motion": "stretches Y–F"}, {"frequency_cm-1": 282, "symmetry": "Au", "relative_intensity": null, "raman_active": false, "kinetic_energy": "F 68%, Y 23%", "motion": "stretches Y–F"}, {"frequency_cm-1": 284, "symmetry": "B1u (∥ c)", "relative_intensity": 1, "raman_active": false, "kinetic_energy": "Y 89%"}, {"frequency_cm-1": 285, "symmetry": "B3u (∥ a)", "relative_intensity": 0, "raman_active": false, "kinetic_energy": "F 48%, Y 45%"}, {"frequency_cm-1": 287, "symmetry": "B2g", "relative_intensity": null, "raman_active": true, "kinetic_energy": "Y 75%, F 24%", "motion": "stretches Y–F"}, {"frequency_cm-1": 287, "symmetry": "B1g", "relative_intensity": null, "raman_active": true, "kinetic_energy": "F 91%", "motion": "stretches Y–F"}, {"frequency_cm-1": 293, "symmetry": "B3u (∥ a)", "relative_intensity": 28, "raman_active": false, "kinetic_energy": "Y 50%, F 49%", "motion": "stretches Y–F"}, {"frequency_cm-1": 297, "symmetry": "Ag", "relative_intensity": null, "raman_active": true, "kinetic_energy": "F 86%", "motion": "stretches Y–F"}, {"frequency_cm-1": 300, "symmetry": "Au", "relative_intensity": null, "raman_active": false, "kinetic_energy": "F 71%, O 24%", "motion": "stretches Y–F"}, {"frequency_cm-1": 307, "symmetry": "B3g", "relative_intensity": null, "raman_active": true, "kinetic_energy": "F 74%", "motion": "stretches Y–F"}, {"frequency_cm-1": 316, "symmetry": "B1u (∥ c)", "relative_intensity": 6, "raman_active": false, "kinetic_energy": "F 91%", "motion": "stretches Y–F"}, {"frequency_cm-1": 317, "symmetry": "B2u (∥ b)", "relative_intensity": 38, "raman_active": false, "kinetic_energy": "O 65%, F 26%", "motion": "stretches Y–O"}, {"frequency_cm-1": 320, "symmetry": "B2g", "relative_intensity": null, "raman_active": true, "kinetic_energy": "F 84%", "motion": "stretches Y–F"}, {"frequency_cm-1": 324, "symmetry": "Au", "relative_intensity": null, "raman_active": false, "kinetic_energy": "F 92%", "motion": "stretches Y–F"}, {"frequency_cm-1": 325, "symmetry": "B1g", "relative_intensity": null, "raman_active": true, "kinetic_energy": "F 42%, O 41%, Y 17%"}, {"frequency_cm-1": 325, "symmetry": "B3u (∥ a)", "relative_intensity": 36, "raman_active": false, "kinetic_energy": "O 62%, F 33%", "motion": "stretches Y–O and Y–F"}, {"frequency_cm-1": 326, "symmetry": "Ag", "relative_intensity": null, "raman_active": true, "kinetic_energy": "O 62%, F 35%", "motion": "stretches Y–O and Y–F"}, {"frequency_cm-1": 328, "symmetry": "B1u (∥ c)", "relative_intensity": 9, "raman_active": false, "kinetic_energy": "F 92%", "motion": "stretches Y–F"}, {"frequency_cm-1": 333, "symmetry": "B1g", "relative_intensity": null, "raman_active": true, "kinetic_energy": "F 59%, O 31%"}, {"frequency_cm-1": 336, "symmetry": "B2u (∥ b)", "relative_intensity": 0, "raman_active": false, "kinetic_energy": "F 82%"}, {"frequency_cm-1": 346, "symmetry": "Ag", "relative_intensity": null, "raman_active": true, "kinetic_energy": "F 81%", "motion": "stretches Y–F"}, {"frequency_cm-1": 350, "symmetry": "B2u (∥ b)", "relative_intensity": 100, "raman_active": false, "kinetic_energy": "F 50%, O 28%, Y 23%", "motion": "stretches Y–F"}, {"frequency_cm-1": 351, "symmetry": "B3u (∥ a)", "relative_intensity": 62, "raman_active": false, "kinetic_energy": "F 78%", "motion": "stretches Y–F"}, {"frequency_cm-1": 359, "symmetry": "B3g", "relative_intensity": null, "raman_active": true, "kinetic_energy": "O 54%, F 45%", "motion": "stretches Y–O and Y–F"}, {"frequency_cm-1": 360, "symmetry": "B2g", "relative_intensity": null, "raman_active": true, "kinetic_energy": "F 75%, O 18%", "motion": "stretches Y–F"}, {"frequency_cm-1": 365, "symmetry": "B1u (∥ c)", "relative_intensity": 60, "raman_active": false, "kinetic_energy": "F 80%", "motion": "stretches Y–F"}, {"frequency_cm-1": 372, "symmetry": "B1g", "relative_intensity": null, "raman_active": true, "kinetic_energy": "F 77%, O 19%", "motion": "stretches Y–F"}, {"frequency_cm-1": 375, "symmetry": "Ag", "relative_intensity": null, "raman_active": true, "kinetic_energy": "F 76%, O 17%", "motion": "stretches Y–F"}, {"frequency_cm-1": 376, "symmetry": "Au", "relative_intensity": null, "raman_active": false, "kinetic_energy": "O 51%, F 41%", "motion": "stretches Y–F and Y–O"}, {"frequency_cm-1": 380, "symmetry": "B3g", "relative_intensity": null, "raman_active": true, "kinetic_energy": "F 74%, O 17%", "motion": "stretches Y–F"}, {"frequency_cm-1": 380, "symmetry": "B2g", "relative_intensity": null, "raman_active": true, "kinetic_energy": "F 90%", "motion": "stretches Y–F"}, {"frequency_cm-1": 387, "symmetry": "B2u (∥ b)", "relative_intensity": 3, "raman_active": false, "kinetic_energy": "O 65%, F 32%", "motion": "stretches Y–O"}, {"frequency_cm-1": 393, "symmetry": "B3u (∥ a)", "relative_intensity": 51, "raman_active": false, "kinetic_energy": "O 53%, F 44%", "motion": "stretches Y–O and Y–F"}, {"frequency_cm-1": 395, "symmetry": "B1g", "relative_intensity": null, "raman_active": true, "kinetic_energy": "O 54%, F 38%", "motion": "stretches Y–O and Y–F"}, {"frequency_cm-1": 398, "symmetry": "Au", "relative_intensity": null, "raman_active": false, "kinetic_energy": "O 52%, F 44%", "motion": "stretches Y–F and Y–O"}, {"frequency_cm-1": 401, "symmetry": "Ag", "relative_intensity": null, "raman_active": true, "kinetic_energy": "F 50%, O 43%", "motion": "stretches Y–F and Y–O"}, {"frequency_cm-1": 409, "symmetry": "B1u (∥ c)", "relative_intensity": 57, "raman_active": false, "kinetic_energy": "F 80%", "motion": "stretches Y–F"}, {"frequency_cm-1": 410, "symmetry": "B3g", "relative_intensity": null, "raman_active": true, "kinetic_energy": "F 49%, O 47%", "motion": "stretches Y–F and Y–O"}, {"frequency_cm-1": 411, "symmetry": "B2g", "relative_intensity": null, "raman_active": true, "kinetic_energy": "F 82%", "motion": "stretches Y–F"}, {"frequency_cm-1": 434, "symmetry": "B2u (∥ b)", "relative_intensity": 0, "raman_active": false, "kinetic_energy": "O 48%, F 46%", "motion": "stretches Y–F and Y–O"}, {"frequency_cm-1": 437, "symmetry": "B1g", "relative_intensity": null, "raman_active": true, "kinetic_energy": "F 52%, O 43%", "motion": "stretches Y–F"}, {"frequency_cm-1": 447, "symmetry": "B3u (∥ a)", "relative_intensity": 54, "raman_active": false, "kinetic_energy": "O 55%, F 41%", "motion": "stretches Y–F and Y–O"}, {"frequency_cm-1": 449, "symmetry": "Ag", "relative_intensity": null, "raman_active": true, "kinetic_energy": "O 52%, F 43%", "motion": "stretches Y–F and Y–O"}, {"frequency_cm-1": 463, "symmetry": "B1u (∥ c)", "relative_intensity": 0, "raman_active": false, "kinetic_energy": "O 78%, F 20%", "motion": "stretches Y–O"}, {"frequency_cm-1": 466, "symmetry": "B2g", "relative_intensity": null, "raman_active": true, "kinetic_energy": "O 78%, F 20%", "motion": "stretches Y–O"}, {"frequency_cm-1": 471, "symmetry": "B3g", "relative_intensity": null, "raman_active": true, "kinetic_energy": "O 57%, F 42%", "motion": "stretches Y–O and Y–F"}, {"frequency_cm-1": 474, "symmetry": "Au", "relative_intensity": null, "raman_active": false, "kinetic_energy": "O 56%, F 44%", "motion": "stretches Y–O and Y–F"}, {"frequency_cm-1": 475, "symmetry": "B3u (∥ a)", "relative_intensity": 0, "raman_active": false, "kinetic_energy": "F 81%, Y 17%", "motion": "stretches Y–F"}, {"frequency_cm-1": 526, "symmetry": "B2g", "relative_intensity": null, "raman_active": true, "kinetic_energy": "O 73%, F 26%", "motion": "stretches Y–O"}, {"frequency_cm-1": 526, "symmetry": "B1u (∥ c)", "relative_intensity": 5, "raman_active": false, "kinetic_energy": "O 72%, F 26%", "motion": "stretches Y–O"}, {"frequency_cm-1": 528, "symmetry": "B2u (∥ b)", "relative_intensity": 25, "raman_active": false, "kinetic_energy": "O 63%, F 29%", "motion": "stretches Y–O"}, {"frequency_cm-1": 565, "symmetry": "Au", "relative_intensity": null, "raman_active": false, "kinetic_energy": "O 88%", "motion": "stretches Y–O"}, {"frequency_cm-1": 568, "symmetry": "B3g", "relative_intensity": null, "raman_active": true, "kinetic_energy": "O 85%", "motion": "stretches Y–O"}, {"frequency_cm-1": 589, "symmetry": "B1u (∥ c)", "relative_intensity": 3, "raman_active": false, "kinetic_energy": "O 94%", "motion": "stretches Y–O"}, {"frequency_cm-1": 590, "symmetry": "B1g", "relative_intensity": null, "raman_active": true, "kinetic_energy": "O 78%, Y 17%", "motion": "stretches Y–O"}, {"frequency_cm-1": 591, "symmetry": "B2g", "relative_intensity": null, "raman_active": true, "kinetic_energy": "O 91%", "motion": "stretches Y–O"}, {"frequency_cm-1": 593, "symmetry": "B3u (∥ a)", "relative_intensity": 7, "raman_active": false, "kinetic_energy": "O 89%", "motion": "stretches Y–O"}, {"frequency_cm-1": 593, "symmetry": "Ag", "relative_intensity": null, "raman_active": true, "kinetic_energy": "O 89%", "motion": "stretches Y–O"}]}, "structure": {"cell": {"a": 5.633, "b": 17.103, "c": 5.382}, "sites": [["Y", "4c", 0.2382, 0.25, 0.041], ["Y", "8d", 0.1759, 0.0973, 0.4626], ["O", "8d", 0.0365, 0.6682, 0.7962], ["F", "4c", 0.1156, 0.25, 0.6363], ["F", "8d", 0.112, 0.5132, 0.7168], ["F", "8d", 0.1638, 0.6264, 0.3278]], "relaxed_in": "r²SCAN", "starting_structure": "a guess, made by putting other elements into another crystal's structure, and relaxing or resizing it with learned potentials"}, "ground_state": {"method": "r²SCAN", "program": "dft", "energy_above_hull_meV_per_atom": 0, "magnetic_order": "none"}, "notes_on_the_results": {"notes": ["The Born charges, as means over directions and each element's atoms, are 3.65 for Y, −2.20 for O and −1.31 for F. A line's dipole needn't follow from the mean Born charges, since their principal values run from −2.74 to −1.77 for O and from −1.97 to −0.76 for F."]}, "run_times": {"this_property": ["r²SCAN DFPT Γ-point phonons, permittivity and Born charges with their ground state (40 atoms, 18 k-points, further k-points of its own for the field's response): 2.5 min on 16 vCPUs (Intel Xeon)."]}}